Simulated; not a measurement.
{"material": "Ibam SiSe₂(100) on Pbcm CaNb₂O₄(010)", "family": "junctions of semiconductors and insulators", "design": {"substrate": "CaNb2O4", "film": "SiSe2", "fit": 1}, "method": "One abrupt interface between two stoichiometric slabs in vacuum, at 0 K, with the film strained to the substrate. Indices are on the axes of each space group's standard setting. Each crystal was relaxed beforehand in r²SCAN+rVV10 in VASP. The learned potential PET-MAD ranked its faces and endings, and with D3 chose the arrangement, and but for magnetic metals and some other magnets set the film's thinning and inner displacements and each slab's far face, which DFT holds as they are. r²SCAN+rVV10 in our DFT code (PAW, 480 eV, dipole correction) relaxed up to 6 Å on each side of the interface, and the same atoms of each slab alone, for up to three pairs of endings. The values are those of the pair with the highest work of separation less the cost of its two cuts, which is the potential's less what the bare slabs gain in DFT. Band edges are those of the unstrained bulk crystals in HSE06, plus any spin–orbit shift from r²SCAN in VASP, lined up by the atoms' potentials in each slab's middle, and followed to the interface along any field there.", "check_against_measurements": {"summary": "The valence offsets were compared with published measurements on 103 pairs, whatever face was measured, and the conduction offsets on 40, many of them derived from measured gaps. They were 0.91 and 0.93 eV off (root mean square). Half of the valence offsets were within 0.38 eV, but 19 missed by over 1 eV, and the worst by 3.9 eV. Sorted afterwards, those with a face that is said to be made neutral by a partly filled plane, or with a warning of a field, did no better than predicting no change, and those with a gap of over 6 eV were about 1.2 eV off. The work and the dipole are unchecked. About a fifth of the library was added after this comparison: most of its magnets, ordered alloys and semimetals, every crystal of over 24 atoms, and those with Pr, Nd or a noble gas.", "properties": {"valence offset": {"bar": "missed, with a mean error in a change of 0.92 eV, against a bar of 0.35 and 1.76 for predicting no change", "least_change_taken_as_resolved": "0.95 eV"}, "conduction offset": {"bar": "missed, with a mean error in a change of 0.70 eV, against a bar of 0.35 and 1.42 for predicting no change", "least_change_taken_as_resolved": "0.95 eV"}}}, "known_limit": "Our DFT code often warns that a k-mesh, which is shifted off Γ, lacks the crystal's symmetry. For 107 bulk crystals with that warning, the HSE06 gaps were within 0.1 eV of VASP's. Its effect on the slabs is untested.", "warnings": ["Only those faces of CaNb₂O₄ that have small cells were tried, so it may have one of lower energy.", "Nothing tests how far the two crystals would react in time, or whether this interface could be grown. Other faces, endings or oxygen contents can give very different values."], "caution": "Some of these results are doubtful; see the notes after them.", "substrate": {"formula": "CaNb2O4", "space_group": "Pbcm", "lattice_lengths_A": [5.048, 11.88, 5.831], "face": "(010)", "cells_in_the_ending": 1, "outer_planes_before_relaxing": "Ca, O₄ at 1.6 Å, Nb₄ at 2.9 Å (the cut goes through a plane of Ca₂, and leaves it partly filled, with Ca)", "on_the_relaxed_bare_face": "each element's outermost atom lies at a depth of 0.0 Å for Ca, 1.4 Å for O and 2.7 Å for Nb", "hse06_gap_eV": 2.09, "r2scan_rvv10_gap_without_spin_orbit_coupling_eV": 1.5, "spin_orbit_coupling_included": true, "bare_ionisation_energy_eV": 2.42, "bare_electron_affinity_eV": 0.32}, "film": {"formula": "SiSe2", "space_group": "Ibam", "lattice_lengths_A": [6.008, 9.642, 5.851], "face": "(100)", "cells_in_the_ending": 1, "outer_planes_before_relaxing": "Se₂, Si₂ at 1.3 Å, Se₂ at 2.6 Å", "on_the_relaxed_bare_face": "each element's outermost atom lies at a depth of 0.0 Å for Se and 1.3 Å for Si", "note": "The lattice lengths are the unstrained crystal's, and the bare levels the strained film's.", "hse06_gap_eV": 2.66, "r2scan_rvv10_gap_without_spin_orbit_coupling_eV": 2.04, "spin_orbit_coupling_included": true, "bare_ionisation_energy_eV": 6.21, "bare_electron_affinity_eV": 3.55}, "fit": "1 cell of SiSe₂(100) on 2 of CaNb₂O₄(010), with [001] along [001], in 58.9 Å² and 148 atoms; the film is strained by +4.7% and −0.3% in the plane and −3.1% along its normal", "values": {"valence_offset_eV": -2.25, "conduction_offset_eV": -1.69, "work_of_separation_J_per_m2": 0.46, "shortest_distance_across_A": 3.02, "interface_dipole_eV": 1.54, "alignment": "staggered (type II), with the lower conduction edge in SiSe₂ and the higher valence edge in CaNb₂O₄"}, "standard_errors": {"work_of_separation_J_per_m2": 0.01, "valence_offset_eV": 0.2, "conduction_offset_eV": 0.2, "interface_dipole_eV": 0.21, "shortest_distance_across_A": 0.01}, "definitions": {"valence_offset_eV": "The film's valence edge less the substrate's.", "conduction_offset_eV": "The film's conduction edge less the substrate's.", "work_of_separation_J_per_m2": "The energy to part the interface into two relaxed slabs, with the film still strained.", "shortest_distance_across_A": "The shortest distance between an atom of the substrate and one of the film.", "interface_dipole_eV": "How far joining raises the film's levels against the substrate's, from where a common vacuum level puts them.", "standard_errors": "Rough allowances for tied endings, a field in a slab, charge in r²SCAN's bands or a semimetal's gap on the k-mesh. They aren't statistical, and leave out the method's own error."}, "search": ["the learned potential PET-MAD, with D3's dispersion, relaxed 32 placings of 2 pairs of endings, and has a work of separation of 0.78 J/m² for this one", "CaNb₂O₄ ends, before relaxing and in one cell of its face, in Ca, O₄ at 1.6 Å, Nb₄ at 2.9 Å (the cut goes through a plane of Ca₂, and leaves it partly filled, with Ca)", "SiSe₂ ends, before relaxing and in one cell of its face, in Se₂, Si₂ at 1.3 Å, Se₂ at 2.6 Å"], "other_endings": ["in the same DFT with CaNb₂O₄ ending in Ca, O₄ at 1.7 Å, Nb₄ at 3.0 Å (the cut goes through a plane of Ca₂, and leaves it partly filled, with Ca), which ranks 0.02 J/m² behind: valence offset −2.30 eV, conduction offset −1.73 eV, dipole +1.40 eV and work of separation 0.49 J/m², with a bare ionisation energy of 2.51 eV for CaNb₂O₄ and Se–Ca nearest across (its joined cell's furthest atom, of Si, moved 0.41 Å; less sure, for charge in r²SCAN's own bands and states deep in a bare slab's gap)", "another pair of endings ties with the first, in this ranking or in the potential's alone, so its values could have come first"], "bonding": "shortest distance across 3.02 Å (Se–Ca, the film's atom first); contacts within 1.17 times their covalent radii and 0.7 Å of both atoms' shortest: Se–Ca 6.8 per nm² at 3.02–3.33 Å", "structure": {"cell_A": [[0.0, 5.831, 0.0], [-10.097, 0.0, 0.0], [0.0, 0.0, 56.0]], "symbols": "Ca O O O O Nb Nb Nb Nb O O O O Ca Ca O O O O Nb Nb Nb Nb O O O O Ca Ca O O O O Nb Nb Nb Nb O O O O Ca Ca O O O O Nb Nb Nb Nb O O O O Ca Ca O O O O Nb Nb Nb Nb O O O O Ca Ca O O O O Nb Nb Nb Nb O O O O Ca Ca O O O O Nb Nb Nb Nb O O O O Ca Ca O O O O Nb Nb Nb Nb O O O O Ca Se Se Si Si Se Se Se Se Si Si Se Se Se Se Si Si Se Se Se Se Si Si Se Se Se Se Si Si Se Se Se Se Si Si Se Se", "substrate_atoms": 112, "positions_from_the_learned_potential_A": [[-4.16, 4.37, 7.23], [-5.0, 2.9, 8.59], [-5.0, 0.01, 8.59], [-2.47, 4.37, 8.57], [-2.5, 1.45, 8.66], [-0.81, 4.37, 9.87], [-3.31, 0.01, 9.91], [-3.31, 2.9, 9.91], [-0.82, 1.46, 9.88], [-2.48, 4.37, 11.18], [-2.46, 1.46, 11.2], [-5.02, 2.92, 11.22], [-5.03, 5.82, 11.22], [-4.08, 1.46, 12.81], [-0.97, 4.37, 12.89], [-0.04, 2.89, 14.49], [-0.04, 0.03, 14.49], [-2.56, 4.37, 14.51], [-2.59, 1.46, 14.55], [-4.24, 4.37, 15.78], [-1.74, 0.0, 15.82], [-1.74, 2.92, 15.82], [-4.24, 1.46, 15.86], [-2.59, 4.37, 17.09], [-2.56, 1.46, 17.13], [-0.04, 2.94, 17.15], [-0.04, 5.8, 17.15], [-0.97, 1.46, 18.75], [-4.08, 4.37, 18.83], [-5.01, 2.89, 20.43], [-5.01, 0.03, 20.43], [-2.49, 4.37, 20.45], [-2.46, 1.46, 20.49], [-0.8, 4.37, 21.72], [-3.31, 0.0, 21.76], [-3.31, 2.92, 21.76], [-0.8, 1.46, 21.8], [-2.46, 4.37, 23.03], [-2.49, 1.46, 23.07], [-5.01, 2.94, 23.09], [-5.01, 5.8, 23.09], [-4.08, 1.46, 24.69], [-0.97, 4.37, 24.77], [-0.03, 2.91, 26.36], [-0.03, 0.01, 26.36], [-2.59, 4.38, 26.38], [-2.57, 1.46, 26.4], [-4.24, 4.38, 27.7], [-1.74, 5.82, 27.67], [-1.74, 2.93, 27.67], [-4.24, 1.46, 27.71], [-2.56, 4.38, 28.91], [-2.54, 1.46, 28.98], [-0.06, 2.92, 28.98], [-0.06, 0.01, 28.98], [-0.86, 1.46, 30.46], [-9.21, 4.37, 7.23], [-10.05, 2.9, 8.59], [-10.05, 0.01, 8.59], [-7.52, 4.37, 8.57], [-7.55, 1.45, 8.66], [-5.86, 4.37, 9.87], [-8.36, 0.01, 9.91], [-8.36, 2.9, 9.91], [-5.87, 1.46, 9.88], [-7.52, 4.37, 11.18], [-7.51, 1.46, 11.2], [-10.07, 2.92, 11.22], [-10.07, 5.82, 11.22], [-9.13, 1.46, 12.81], [-6.01, 4.37, 12.89], [-5.09, 2.89, 14.49], [-5.09, 0.03, 14.49], [-7.61, 4.37, 14.51], [-7.64, 1.46, 14.55], [-9.29, 4.37, 15.78], [-6.79, 0.0, 15.82], [-6.79, 2.92, 15.82], [-9.29, 1.46, 15.86], [-7.64, 4.37, 17.09], [-7.61, 1.46, 17.13], [-5.09, 2.94, 17.15], [-5.09, 5.8, 17.15], [-6.01, 1.46, 18.75], [-9.13, 4.37, 18.83], [-10.06, 2.89, 20.43], [-10.06, 0.03, 20.43], [-7.54, 4.37, 20.45], [-7.51, 1.46, 20.49], [-5.85, 4.37, 21.72], [-8.36, 0.0, 21.76], [-8.36, 2.92, 21.76], [-5.85, 1.46, 21.8], [-7.51, 4.37, 23.03], [-7.54, 1.46, 23.07], [-10.06, 2.94, 23.09], [-10.06, 5.8, 23.09], [-9.13, 1.46, 24.69], [-6.01, 4.37, 24.77], [-5.07, 2.91, 26.35], [-5.07, 0.01, 26.35], [-7.65, 4.38, 26.37], [-7.63, 1.46, 26.39], [-9.28, 4.38, 27.71], [-6.79, 5.82, 27.66], [-6.79, 2.93, 27.66], [-9.29, 1.46, 27.71], [-7.6, 4.38, 28.91], [-7.63, 1.46, 28.97], [-5.11, 2.91, 28.96], [-5.11, 0.01, 28.96], [-5.98, 1.46, 30.43], [-0.88, 4.4, 48.77], [-8.55, 1.49, 48.76], [-9.77, 2.95, 47.5], [-9.77, 0.03, 47.51], [-8.53, 4.4, 46.26], [-0.92, 1.49, 46.27], [-5.92, 1.47, 45.84], [-3.51, 4.4, 45.83], [-4.72, 0.02, 44.55], [-4.72, 2.93, 44.57], [-3.5, 1.49, 43.3], [-5.94, 4.38, 43.3], [-0.88, 4.38, 42.93], [-8.55, 1.49, 42.92], [-9.77, 2.94, 41.65], [-9.77, 0.02, 41.67], [-8.55, 4.4, 40.39], [-0.89, 1.47, 40.39], [-5.93, 1.47, 40.02], [-3.5, 4.4, 40.01], [-4.72, 0.02, 38.74], [-4.72, 2.93, 38.76], [-3.5, 1.49, 37.48], [-5.94, 4.38, 37.48], [-0.88, 4.38, 37.11], [-8.55, 1.49, 37.11], [-9.74, 2.95, 35.84], [-9.74, 0.01, 35.86], [-8.56, 4.4, 34.54], [-0.8, 1.47, 34.48], [-6.14, 1.46, 34.43], [-3.42, 4.38, 34.65], [-4.72, 5.79, 33.44], [-4.71, 2.96, 33.44], [-3.51, 1.46, 32.11], [-5.84, 4.38, 31.99]], "relaxed_positions_A": [[-4.16, 4.37, 7.23], [-5.0, 2.9, 8.59], [-5.0, 0.01, 8.59], [-2.47, 4.37, 8.57], [-2.5, 1.45, 8.66], [-0.81, 4.37, 9.87], [-3.31, 0.01, 9.91], [-3.31, 2.9, 9.91], [-0.82, 1.46, 9.88], [-2.48, 4.37, 11.18], [-2.46, 1.46, 11.2], [-5.02, 2.92, 11.22], [-5.03, 5.82, 11.22], [-4.08, 1.46, 12.81], [-0.97, 4.37, 12.89], [-0.04, 2.89, 14.49], [-0.04, 0.03, 14.49], [-2.56, 4.37, 14.51], [-2.59, 1.46, 14.55], [-4.24, 4.37, 15.78], [-1.74, 0.0, 15.82], [-1.74, 2.92, 15.82], [-4.24, 1.46, 15.86], [-2.59, 4.37, 17.09], [-2.56, 1.46, 17.13], [-0.04, 2.94, 17.15], [-0.04, 5.8, 17.15], [-0.97, 1.46, 18.75], [-4.08, 4.37, 18.83], [-5.01, 2.89, 20.43], [-5.01, 0.03, 20.43], [-2.49, 4.37, 20.45], [-2.46, 1.46, 20.49], [-0.8, 4.37, 21.72], [-3.31, 0.0, 21.76], [-3.31, 2.92, 21.76], [-0.8, 1.46, 21.8], [-2.46, 4.37, 23.03], [-2.49, 1.46, 23.07], [-5.01, 2.94, 23.09], [-5.01, 5.8, 23.09], [-4.08, 1.46, 24.69], [-0.97, 4.37, 24.77], [-0.03, 2.91, 26.36], [-0.03, 0.01, 26.36], [-2.58, 4.37, 26.38], [-2.59, 1.46, 26.41], [-4.24, 4.37, 27.7], [-1.75, 5.82, 27.66], [-1.75, 2.93, 27.66], [-4.25, 1.46, 27.7], [-2.57, 4.37, 28.9], [-2.55, 1.46, 28.96], [-0.07, 2.9, 28.98], [-0.07, 0.02, 28.98], [-0.91, 1.46, 30.43], [-9.21, 4.37, 7.23], [-10.05, 2.9, 8.59], [-10.05, 0.01, 8.59], [-7.52, 4.37, 8.57], [-7.55, 1.45, 8.66], [-5.86, 4.37, 9.87], [-8.36, 0.01, 9.91], [-8.36, 2.9, 9.91], [-5.87, 1.46, 9.88], [-7.52, 4.37, 11.18], [-7.51, 1.46, 11.2], [-10.07, 2.92, 11.22], [-10.07, 5.82, 11.22], [-9.13, 1.46, 12.81], [-6.01, 4.37, 12.89], [-5.09, 2.89, 14.49], [-5.09, 0.03, 14.49], [-7.61, 4.37, 14.51], [-7.64, 1.46, 14.55], [-9.29, 4.37, 15.78], [-6.79, 0.0, 15.82], [-6.79, 2.92, 15.82], [-9.29, 1.46, 15.86], [-7.64, 4.37, 17.09], [-7.61, 1.46, 17.13], [-5.09, 2.94, 17.15], [-5.09, 5.8, 17.15], [-6.01, 1.46, 18.75], [-9.13, 4.37, 18.83], [-10.06, 2.89, 20.43], [-10.06, 0.03, 20.43], [-7.54, 4.37, 20.45], [-7.51, 1.46, 20.49], [-5.85, 4.37, 21.72], [-8.36, 0.0, 21.76], [-8.36, 2.92, 21.76], [-5.85, 1.46, 21.8], [-7.51, 4.37, 23.03], [-7.54, 1.46, 23.07], [-10.06, 2.94, 23.09], [-10.06, 5.8, 23.09], [-9.13, 1.46, 24.69], [-6.01, 4.37, 24.77], [-5.09, 2.9, 26.35], [-5.09, 0.01, 26.35], [-7.64, 4.37, 26.38], [-7.65, 1.46, 26.41], [-9.29, 4.37, 27.7], [-6.8, 5.82, 27.66], [-6.8, 2.92, 27.66], [-9.3, 1.46, 27.71], [-7.61, 4.37, 28.9], [-7.61, 1.46, 28.98], [-5.12, 2.9, 28.95], [-5.12, 0.02, 28.95], [-5.94, 1.46, 30.43], [-0.87, 4.4, 48.89], [-8.53, 1.48, 48.88], [-9.75, 2.94, 47.63], [-9.75, 0.03, 47.63], [-8.52, 4.4, 46.39], [-0.9, 1.49, 46.39], [-5.9, 1.47, 45.96], [-3.49, 4.4, 45.95], [-4.7, 0.02, 44.68], [-4.7, 2.93, 44.69], [-3.48, 1.48, 43.42], [-5.92, 4.38, 43.43], [-0.86, 4.38, 43.05], [-8.53, 1.48, 43.05], [-9.75, 2.93, 41.77], [-9.75, 0.01, 41.79], [-8.53, 4.4, 40.51], [-0.87, 1.46, 40.52], [-5.91, 1.46, 40.14], [-3.49, 4.4, 40.14], [-4.7, 0.02, 38.86], [-4.7, 2.93, 38.88], [-3.48, 1.48, 37.6], [-5.92, 4.38, 37.61], [-0.86, 4.38, 37.23], [-8.53, 1.48, 37.23], [-9.74, 2.94, 35.95], [-9.74, 0.01, 35.96], [-8.53, 4.39, 34.66], [-0.86, 1.47, 34.66], [-6.07, 1.46, 34.47], [-3.37, 4.38, 34.66], [-4.68, 5.79, 33.41], [-4.68, 2.97, 33.41], [-3.45, 1.47, 32.12], [-5.91, 4.38, 32.02]], "largest_force_eV_per_A": 0.031}, "notes_on_the_results": {"warnings": ["Alone, the slab of CaNb₂O₄ has states deep in its gap, as a face that isn't fully reconstructed does. Its bare levels, the dipole and the work may therefore be far from a real surface's, and so may the line-up where the crystals hardly bond.", "In r²SCAN's narrower gaps the two crystals' bands overlap, so charge that passes between them may make the offsets too small."]}, "run_times": ["structure search with the learned potential PET-MAD and D3 (148 atoms): 257 s on 16 vCPUs (AMD EPYC).", "r²SCAN+rVV10 potentials and edges of a bulk crystal in our DFT code, 2 runs (6 to 28 atoms): 6 to 12 s each on 16 vCPUs (AMD EPYC, Intel Xeon).", "HSE06 band edges of a bulk crystal in our DFT code (28 atoms): 9 s on 60 vCPUs (AMD EPYC).", "HSE06 band edges of a bulk crystal in our DFT code (6 atoms): 11 s on 16 vCPUs (AMD EPYC).", "r²SCAN+rVV10 relaxation of a slab in our DFT code, 5 runs (112 to 148 atoms): 1,326 to 4,463 s each on 16 vCPUs (Intel Xeon).", "r²SCAN+rVV10 single point of a slab in our DFT code, 4 runs (112 to 148 atoms): 462 to 2,238 s each on 16 vCPUs (Intel Xeon).", "r²SCAN+rVV10 relaxation of a slab in our DFT code (36 atoms): 47 s on 16 vCPUs (Intel Xeon).", "r²SCAN+rVV10 single point of a slab in our DFT code (36 atoms): 27 s on 16 vCPUs (Intel Xeon)."]}